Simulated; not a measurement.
{"material": "Fd-3m La₂Hf₂O₇(110) on I4/mmm Ba₂ZrS₄(110)", "family": "junctions of semiconductors and insulators", "design": {"substrate": "Ba2ZrS4", "film": "La2Hf2O7", "fit": 1}, "method": "One abrupt interface between two stoichiometric slabs in vacuum, at 0 K, with the film strained to the substrate. Indices are on the axes of each space group's standard setting. Each crystal was relaxed beforehand in r²SCAN+rVV10 in VASP. The learned potential PET-MAD ranked its faces and endings, and with D3 chose the arrangement, and but for magnetic metals and some other magnets set the film's thinning and inner displacements and each slab's far face, which DFT holds as they are. r²SCAN+rVV10 in our DFT code (PAW, 480 eV, dipole correction) relaxed up to 6 Å on each side of the interface, and the same atoms of each slab alone, for up to three pairs of endings. The values are those of the pair with the highest work of separation less the cost of its two cuts, which is the potential's less what the bare slabs gain in DFT. Band edges are those of the unstrained bulk crystals in HSE06, plus any spin–orbit shift from r²SCAN in VASP, lined up by the atoms' potentials in each slab's middle, and followed to the interface along any field there.", "check_against_measurements": {"summary": "The valence offsets were compared with published measurements on 103 pairs, whatever face was measured, and the conduction offsets on 40, many of them derived from measured gaps. They were 0.91 and 0.93 eV off (root mean square). Half of the valence offsets were within 0.38 eV, but 19 missed by over 1 eV, and the worst by 3.9 eV. Sorted afterwards, those with a face that is said to be made neutral by a partly filled plane, or with a warning of a field, did no better than predicting no change, and those with a gap of over 6 eV were about 1.2 eV off. The work and the dipole are unchecked. About a fifth of the library was added after this comparison: most of its magnets, ordered alloys and semimetals, every crystal of over 24 atoms, and those with Pr, Nd or a noble gas.", "properties": {"valence offset": {"bar": "missed, with a mean error in a change of 0.92 eV, against a bar of 0.35 and 1.76 for predicting no change", "least_change_taken_as_resolved": "0.95 eV"}, "conduction offset": {"bar": "missed, with a mean error in a change of 0.70 eV, against a bar of 0.35 and 1.42 for predicting no change", "least_change_taken_as_resolved": "0.95 eV"}}}, "known_limit": "Our DFT code often warns that a k-mesh, which is shifted off Γ, lacks the crystal's symmetry. For 107 bulk crystals with that warning, the HSE06 gaps were within 0.1 eV of VASP's. Its effect on the slabs is untested.", "warnings": ["Nothing tests how far the two crystals would react in time, or whether this interface could be grown. Other faces, endings or oxygen contents can give very different values."], "caution": "Some of these results are doubtful; see the notes after them.", "substrate": {"formula": "Ba2ZrS4", "space_group": "I4/mmm", "lattice_lengths_A": [4.958, 4.958, 15.764], "face": "(110)", "cells_in_the_ending": 1, "outer_planes_before_relaxing": "S, Ba₂ZrS₂ at 1.8 Å (the cut goes through a plane of S₂, and leaves it partly filled, with S)", "on_the_relaxed_bare_face": "each element's outermost atom lies at a depth of 0.0 Å for S, 1.4 Å for Zr and 1.7 Å for Ba", "hse06_gap_eV": 1.36, "r2scan_rvv10_gap_without_spin_orbit_coupling_eV": 0.9, "spin_orbit_coupling_included": true, "bare_ionisation_energy_eV": 6.16, "bare_electron_affinity_eV": 4.8}, "film": {"formula": "La2Hf2O7", "space_group": "Fd-3m", "lattice_lengths_A": [10.736, 10.736, 10.736], "face": "(110)", "cells_in_the_ending": 1, "outer_planes_before_relaxing": "O₂, LaHf at 0.3 Å, O₂ at 0.7 Å, La₂Hf₂O₆ at 2.2 Å (the cut goes through a plane of O₄, and leaves it partly filled, with O₂)", "on_the_relaxed_bare_face": "each element's outermost atom lies at a depth of 0.0 Å for O, 0.2 Å for La and 0.3 Å for Hf", "note": "The lattice lengths are the unstrained crystal's, and the bare levels the strained film's.", "hse06_gap_eV": 5.9, "r2scan_rvv10_gap_without_spin_orbit_coupling_eV": 4.76, "spin_orbit_coupling_included": true, "bare_ionisation_energy_eV": 6.65, "bare_electron_affinity_eV": 0.75}, "fit": "2 cells of La₂Hf₂O₇(110) on 3 of Ba₂ZrS₄(110), with [1-12] along [3-3-1], in 165.8 Å² and 367 atoms; the film is strained by +3.8% and −2.0% in the plane and −0.4% along its normal", "values": {"valence_offset_eV": -1.4, "conduction_offset_eV": 3.14, "work_of_separation_J_per_m2": 0.87, "shortest_distance_across_A": 1.96, "interface_dipole_eV": -0.91, "alignment": "straddling (type I), with the lower conduction edge in Ba₂ZrS₄ and the higher valence edge in Ba₂ZrS₄"}, "standard_errors": {}, "definitions": {"valence_offset_eV": "The film's valence edge less the substrate's.", "conduction_offset_eV": "The film's conduction edge less the substrate's.", "work_of_separation_J_per_m2": "The energy to part the interface into two relaxed slabs, with the film still strained.", "shortest_distance_across_A": "The shortest distance between an atom of the substrate and one of the film.", "interface_dipole_eV": "How far joining raises the film's levels against the substrate's, from where a common vacuum level puts them."}, "search": ["the learned potential PET-MAD, with D3's dispersion, relaxed 32 placings, and has a work of separation of 0.90 J/m² for this one", "Ba₂ZrS₄ ends, before relaxing and in one cell of its face, in S, Ba₂ZrS₂ at 1.8 Å (the cut goes through a plane of S₂, and leaves it partly filled, with S)", "La₂Hf₂O₇ ends, before relaxing and in one cell of its face, in O₂, LaHf at 0.3 Å, O₂ at 0.7 Å, La₂Hf₂O₆ at 2.2 Å (the cut goes through a plane of O₄, and leaves it partly filled, with O₂)"], "other_endings": [], "bonding": "shortest distance across 1.96 Å (O–Zr, the film's atom first); contacts within 1.17 times their covalent radii and 0.7 Å of both atoms' shortest: O–Zr 1.8 per nm² at 1.96–2.25 Å, O–Ba 1.8 per nm² at 2.51–2.84 Å, Hf–S 3.0 per nm² at 2.85–3.03 Å, La–S 3.0 per nm² at 2.89–3.57 Å, La–Ba 1.2 per nm² at 3.59–4.92 Å", "structure": {"cell_A": [[-10.519, -7.882, 0.0], [10.519, -7.882, 0.0], [0.0, 0.0, 57.6]], "symbols": "S Ba Ba Zr S S S S Ba Ba Zr S S S S Ba Ba Zr S S S S Ba Ba Zr S S S S Ba Ba Zr S S S S Ba Ba Zr S S S S Ba Ba Zr S S S S Ba Ba Zr S S S S Ba Ba Zr S S S S Ba Ba Zr S S S S Ba Ba Zr S S S S Ba Ba Zr S S S S Ba Ba Zr S S S S Ba Ba Zr S S S S Ba Ba Zr S S S S Ba Ba Zr S S S S Ba Ba Zr S S S S Ba Ba Zr S S S S Ba Ba Zr S S S S Ba Ba Zr S S S S Ba Ba Zr S S S O O La Hf O O La La Hf Hf O O O O O O O O O O La La Hf Hf O O O O La La Hf Hf O O O O O O O O O O La La Hf Hf O O O O La La Hf Hf O O O O O O O O O O La La Hf Hf O O O O La La Hf Hf O O O O O O O O O O La La Hf Hf O O O O La La Hf Hf O O O O O O O O La Hf O O O O La Hf O O La La Hf Hf O O O O O O O O O O La La Hf Hf O O O O La La Hf Hf O O O O O O O O O O La La Hf Hf O O O O La La Hf Hf O O O O O O O O O O La La Hf Hf O O O O La La Hf Hf O O O O O O O O O O La La Hf Hf O O O O La La Hf Hf O O O O O O O O La Hf O O", "substrate_atoms": 147, "positions_from_the_learned_potential_A": [[1.35, -7.88, 6.79], [7.11, -10.21, 8.55], [0.1, -5.56, 8.55], [-3.77, -7.89, 8.23], [-3.28, -5.42, 8.35], [0.23, -2.47, 8.33], [-1.59, -7.88, 9.87], [1.93, -7.89, 10.24], [0.07, -2.22, 11.85], [-3.44, -5.67, 11.85], [-0.05, -7.89, 11.77], [0.03, -5.29, 11.82], [7.03, -10.48, 11.83], [1.75, -7.88, 13.55], [-1.75, -7.88, 13.55], [7.01, -10.12, 15.31], [-0.0, -5.65, 15.31], [-3.51, -7.88, 15.31], [-3.51, -5.3, 15.31], [-0.0, -2.58, 15.31], [-1.75, -7.88, 17.06], [1.75, -7.88, 17.06], [0.0, -2.24, 18.81], [-3.51, -5.65, 18.81], [-0.0, -7.88, 18.81], [0.0, -5.3, 18.81], [7.01, -10.46, 18.81], [1.75, -7.88, 20.57], [-1.75, -7.88, 20.57], [7.01, -10.12, 22.32], [-0.0, -5.65, 22.32], [-3.51, -7.88, 22.32], [-3.51, -5.3, 22.32], [-0.0, -2.58, 22.32], [-1.75, -7.88, 24.07], [1.75, -7.88, 24.07], [-0.02, -2.19, 25.86], [-3.43, -5.62, 25.67], [-0.02, -7.96, 25.87], [-0.12, -5.32, 25.73], [6.9, -10.38, 26.05], [1.8, -7.89, 27.48], [-1.73, -8.01, 27.74], [7.21, -10.02, 29.38], [-0.17, -5.58, 28.85], [-3.72, -7.82, 29.41], [-3.39, -5.36, 29.45], [-0.38, -2.59, 29.03], [0.95, -7.69, 31.09], [8.36, -7.88, 6.79], [-6.91, -10.21, 8.55], [7.11, -5.56, 8.55], [3.24, -7.89, 8.23], [3.73, -5.42, 8.35], [-3.27, -10.35, 8.33], [5.43, -7.88, 9.87], [8.95, -7.89, 10.24], [-3.43, -10.1, 11.85], [3.57, -5.67, 11.85], [6.96, -7.89, 11.77], [7.04, -5.29, 11.82], [-7.0, -10.48, 11.83], [8.77, -7.88, 13.55], [5.26, -7.88, 13.55], [-7.01, -10.12, 15.31], [7.01, -5.65, 15.31], [3.51, -7.88, 15.31], [3.51, -5.3, 15.31], [-3.51, -10.46, 15.31], [5.26, -7.88, 17.06], [8.77, -7.88, 17.06], [-3.51, -10.12, 18.81], [3.51, -5.65, 18.81], [7.01, -7.88, 18.81], [7.01, -5.3, 18.81], [-7.01, -10.46, 18.81], [8.77, -7.88, 20.57], [5.26, -7.88, 20.57], [-7.01, -10.12, 22.32], [7.01, -5.65, 22.32], [3.51, -7.88, 22.32], [3.51, -5.3, 22.32], [-3.51, -10.46, 22.32], [5.26, -7.88, 24.07], [8.77, -7.88, 24.07], [-3.42, -10.12, 25.58], [3.51, -5.69, 25.69], [7.13, -7.82, 25.98], [6.96, -5.26, 25.88], [-6.93, -10.5, 25.67], [8.96, -7.72, 27.61], [5.54, -7.64, 28.04], [-6.49, -10.32, 28.84], [-2.84, -13.43, 29.36], [3.5, -7.81, 29.39], [3.13, -5.31, 29.01], [-3.29, -10.25, 29.91], [8.79, -7.69, 31.31], [-5.67, -7.88, 6.79], [0.1, -10.21, 8.55], [-6.91, -5.56, 8.55], [10.25, -7.89, 8.23], [0.23, -13.3, 8.35], [3.74, -10.35, 8.33], [-8.6, -7.88, 9.87], [-5.08, -7.89, 10.24], [3.58, -10.1, 11.85], [0.07, -13.55, 11.85], [-7.06, -7.89, 11.77], [-6.99, -5.29, 11.82], [0.02, -10.48, 11.83], [-5.26, -7.88, 13.55], [-8.77, -7.88, 13.55], [0.0, -10.12, 15.31], [-7.01, -5.65, 15.31], [0.0, -0.0, 15.31], [0.0, -13.18, 15.31], [3.51, -10.46, 15.31], [-8.77, -7.88, 17.06], [-5.26, -7.88, 17.06], [3.51, -10.12, 18.81], [-0.0, -13.53, 18.81], [-7.01, -7.88, 18.81], [-7.01, -5.3, 18.81], [-0.0, -10.46, 18.81], [-5.26, -7.88, 20.57], [-8.77, -7.88, 20.57], [0.0, -10.12, 22.32], [-7.01, -5.65, 22.32], [10.52, -7.88, 22.32], [0.0, -13.18, 22.32], [3.51, -10.46, 22.32], [-8.77, -7.88, 24.07], [-5.26, -7.88, 24.07], [3.51, -10.06, 25.68], [0.1, -13.57, 25.76], [-7.07, -7.96, 25.8], [-6.92, -5.28, 25.63], [-0.04, -10.51, 25.77], [-5.03, -7.91, 27.39], [-8.71, -7.84, 27.53], [0.07, -10.2, 29.32], [-6.7, -5.44, 28.62], [-10.12, -8.15, 29.85], [0.55, -13.35, 29.37], [3.27, -10.3, 29.17], [-5.84, -7.64, 30.84], [3.87, -3.24, 50.76], [4.06, -7.81, 50.81], [2.46, -5.12, 50.59], [-7.71, -9.32, 50.47], [-9.2, -7.87, 50.26], [1.27, -10.93, 50.28], [5.29, -7.37, 48.86], [-5.18, -11.36, 48.76], [0.21, -15.33, 48.63], [0.16, -11.21, 48.59], [3.76, -5.39, 48.81], [-4.08, -9.35, 48.66], [-0.62, -9.33, 48.57], [0.73, -13.27, 48.88], [-7.09, -9.36, 48.65], [6.77, -5.41, 48.71], [1.41, -7.68, 47.11], [9.21, -6.97, 47.32], [-1.33, -11.71, 47.31], [1.4, -3.12, 47.1], [-2.62, -9.3, 46.97], [2.78, -5.42, 46.77], [2.75, -9.35, 46.74], [-2.68, -13.3, 46.96], [3.96, -3.09, 46.48], [-3.91, -11.68, 46.47], [6.64, -7.03, 46.45], [3.96, -7.72, 46.49], [0.03, -11.32, 44.94], [0.03, -15.26, 44.94], [-5.23, -11.32, 44.94], [5.29, -7.37, 44.94], [-1.26, -9.35, 44.94], [1.32, -5.41, 44.94], [4.46, -5.41, 44.94], [6.12, -9.35, 44.94], [-1.75, -13.28, 44.94], [1.8, -9.35, 44.94], [-3.91, -11.68, 43.39], [3.97, -3.07, 43.39], [3.96, -7.74, 43.39], [6.61, -7.02, 43.39], [2.66, -5.41, 43.05], [7.92, -9.35, 43.05], [-2.6, -13.29, 43.05], [2.66, -9.35, 43.05], [9.23, -7.01, 42.71], [1.35, -7.74, 42.72], [1.35, -3.08, 42.71], [-1.3, -11.68, 42.71], [5.29, -7.38, 41.16], [-5.23, -11.32, 41.16], [0.03, -15.26, 41.16], [0.03, -11.32, 41.16], [4.0, -5.41, 41.16], [6.58, -9.35, 41.16], [-0.8, -1.47, 41.16], [0.86, -13.29, 41.16], [3.51, -9.34, 41.16], [7.06, -5.41, 41.16], [-9.17, -7.74, 39.6], [9.23, -7.01, 39.61], [-1.3, -11.68, 39.61], [1.35, -10.96, 39.61], [7.92, -9.35, 39.27], [2.66, -5.41, 39.27], [2.66, -9.35, 39.27], [-2.6, -13.29, 39.27], [3.97, -3.07, 38.93], [-3.91, -11.68, 38.94], [6.61, -7.02, 38.93], [3.96, -7.74, 38.93], [-0.0, -11.34, 37.41], [-0.05, -15.23, 37.38], [-5.2, -11.29, 37.38], [5.32, -7.41, 37.37], [-1.27, -1.48, 37.39], [1.27, -13.33, 37.44], [4.47, -5.4, 37.37], [6.1, -9.35, 37.41], [-1.78, -13.29, 37.34], [1.87, -9.35, 37.34], [-3.88, -11.67, 35.86], [4.01, -3.01, 35.8], [3.98, -7.74, 35.81], [6.62, -7.03, 35.8], [2.81, -5.48, 35.57], [7.96, -9.38, 35.35], [-2.64, -13.25, 35.33], [2.7, -9.33, 35.43], [9.17, -7.0, 35.02], [-9.18, -7.68, 35.11], [1.38, -11.15, 35.34], [-1.3, -11.66, 35.02], [5.48, -7.43, 33.57], [-5.14, -11.35, 33.55], [0.02, -15.33, 33.6], [0.2, -11.02, 33.75], [3.88, -5.51, 33.5], [6.65, -9.45, 33.58], [-0.52, -1.53, 33.86], [0.67, -13.24, 33.51], [3.94, -9.33, 33.65], [6.84, -5.35, 33.58], [-9.23, -7.74, 31.91], [1.11, -11.01, 31.86], [2.46, -5.1, 31.78], [2.8, -9.65, 32.02], [3.89, -3.16, 31.55], [4.0, -7.98, 31.28], [3.87, -11.12, 50.76], [-6.46, -7.81, 50.81], [2.46, -13.0, 50.59], [2.81, -9.32, 50.47], [1.31, -7.87, 50.26], [1.27, -3.05, 50.28], [-5.23, -7.37, 48.86], [5.33, -11.36, 48.76], [0.21, -7.45, 48.63], [0.16, -3.33, 48.59], [-6.75, -5.39, 48.81], [6.44, -9.35, 48.66], [-0.62, -1.45, 48.57], [0.73, -5.39, 48.88], [3.43, -9.36, 48.65], [-3.75, -5.41, 48.71], [-9.11, -7.68, 47.11], [-1.31, -6.97, 47.32], [-1.33, -3.83, 47.31], [1.4, -11.0, 47.1], [7.9, -9.3, 46.97], [2.78, -13.3, 46.77], [-7.77, -9.35, 46.74], [-2.68, -5.42, 46.96], [3.96, -10.97, 46.48], [-3.91, -3.8, 46.47], [-3.88, -7.03, 46.45], [-6.56, -7.72, 46.49], [0.03, -3.44, 44.94], [0.03, -7.38, 44.94], [5.29, -11.32, 44.94], [-5.23, -7.37, 44.94], [-1.26, -1.47, 44.94], [1.32, -13.29, 44.94], [-6.06, -5.41, 44.94], [-4.4, -9.35, 44.94], [-1.75, -5.4, 44.94], [1.8, -1.47, 44.94], [-3.91, -3.8, 43.39], [3.97, -10.95, 43.39], [-6.56, -7.74, 43.39], [-3.91, -7.02, 43.39], [2.66, -13.29, 43.05], [-2.6, -9.35, 43.05], [-2.6, -5.41, 43.05], [-7.86, -9.35, 43.05], [-1.29, -7.01, 42.71], [-9.17, -7.74, 42.72], [1.35, -10.96, 42.71], [-1.3, -3.8, 42.71], [-5.23, -7.38, 41.16], [5.29, -11.32, 41.16], [0.03, -7.38, 41.16], [0.03, -3.43, 41.16], [-6.52, -5.41, 41.16], [-3.94, -9.35, 41.16], [-0.8, -9.35, 41.16], [0.86, -5.4, 41.16], [-7.01, -9.34, 41.16], [-3.46, -5.41, 41.16], [1.35, -7.74, 39.6], [-1.29, -7.01, 39.61], [-1.3, -3.8, 39.61], [1.35, -3.08, 39.61], [-2.6, -9.35, 39.27], [2.66, -13.29, 39.27], [-7.86, -9.35, 39.27], [-2.6, -5.41, 39.27], [3.97, -10.95, 38.93], [-3.91, -3.8, 38.94], [-3.9, -7.02, 38.93], [-6.55, -7.74, 38.93], [-0.01, -3.46, 37.46], [-0.0, -7.35, 37.42], [5.29, -11.31, 37.38], [-5.21, -7.39, 37.42], [-1.26, -9.35, 37.38], [1.33, -5.38, 37.42], [-6.06, -5.41, 37.39], [-4.43, -9.35, 37.45], [-1.74, -5.44, 37.38], [1.78, -1.44, 37.38], [-3.87, -3.84, 35.9], [3.97, -10.95, 35.81], [-6.57, -7.74, 35.91], [-3.87, -7.07, 35.89], [2.67, -13.31, 35.54], [-2.61, -9.39, 35.37], [-2.64, -5.46, 35.41], [-7.81, -9.3, 35.55], [-1.26, -7.03, 35.06], [1.38, -7.49, 35.38], [1.45, -3.21, 35.28], [-1.32, -3.85, 35.14], [-5.16, -7.34, 33.74], [5.37, -11.42, 33.68], [0.2, -7.57, 33.78], [0.16, -3.45, 33.87], [-6.72, -5.58, 33.62], [-4.1, -9.38, 33.71], [-0.95, -9.31, 33.66], [0.69, -5.48, 33.48], [-7.07, -9.13, 33.65], [-3.66, -5.46, 33.67], [1.52, -9.26, 33.66], [1.29, -3.07, 32.21], [2.23, -13.14, 31.83], [-7.9, -9.5, 31.87], [3.81, -11.34, 31.91], [-8.44, -9.2, 29.98]], "relaxed_positions_A": [[1.35, -7.88, 6.79], [7.11, -10.21, 8.55], [0.1, -5.56, 8.55], [-3.77, -7.89, 8.23], [-3.28, -5.42, 8.35], [0.23, -2.47, 8.33], [-1.59, -7.88, 9.87], [1.93, -7.89, 10.24], [0.07, -2.22, 11.85], [-3.44, -5.67, 11.85], [-0.05, -7.89, 11.77], [0.03, -5.29, 11.82], [7.03, -10.48, 11.83], [1.75, -7.88, 13.55], [-1.75, -7.88, 13.55], [7.01, -10.12, 15.31], [0.0, -5.65, 15.31], [-3.51, -7.88, 15.31], [-3.51, -5.3, 15.31], [0.0, -2.58, 15.31], [-1.75, -7.88, 17.06], [1.75, -7.88, 17.06], [0.0, -2.24, 18.81], [-3.51, -5.65, 18.81], [0.0, -7.88, 18.81], [0.0, -5.3, 18.81], [7.01, -10.46, 18.81], [1.75, -7.88, 20.57], [-1.75, -7.88, 20.57], [7.01, -10.12, 22.32], [0.0, -5.65, 22.32], [-3.51, -7.88, 22.32], [-3.51, -5.3, 22.32], [0.0, -2.58, 22.32], [-1.75, -7.88, 24.07], [1.75, -7.88, 24.07], [-0.02, -2.19, 25.87], [-3.42, -5.62, 25.69], [-0.02, -7.96, 25.88], [-0.1, -5.31, 25.7], [6.9, -10.38, 26.02], [1.8, -7.89, 27.47], [-1.71, -7.99, 27.73], [7.23, -9.99, 29.41], [-0.14, -5.56, 28.83], [-3.73, -7.82, 29.4], [-3.36, -5.36, 29.35], [-0.37, -2.59, 29.02], [0.98, -7.68, 31.06], [8.36, -7.88, 6.79], [-6.91, -10.21, 8.55], [7.11, -5.56, 8.55], [3.24, -7.89, 8.23], [3.73, -5.42, 8.35], [-3.27, -10.35, 8.33], [5.43, -7.88, 9.87], [8.95, -7.89, 10.24], [-3.43, -10.1, 11.85], [3.57, -5.67, 11.85], [6.96, -7.89, 11.77], [7.04, -5.29, 11.82], [-7.0, -10.48, 11.83], [8.77, -7.88, 13.55], [5.26, -7.88, 13.55], [-7.01, -10.12, 15.31], [7.01, -5.65, 15.31], [3.51, -7.88, 15.31], [3.51, -5.3, 15.31], [-3.51, -10.46, 15.31], [5.26, -7.88, 17.06], [8.77, -7.88, 17.06], [-3.51, -10.12, 18.81], [3.51, -5.65, 18.81], [7.01, -7.88, 18.81], [7.01, -5.3, 18.81], [-7.01, -10.46, 18.81], [8.77, -7.88, 20.57], [5.26, -7.88, 20.57], [-7.01, -10.12, 22.32], [7.01, -5.65, 22.32], [3.51, -7.88, 22.32], [3.51, -5.3, 22.32], [-3.51, -10.46, 22.32], [5.26, -7.88, 24.07], [8.77, -7.88, 24.07], [-3.42, -10.11, 25.61], [3.52, -5.69, 25.71], [7.12, -7.82, 26.0], [6.96, -5.26, 25.84], [-6.93, -10.5, 25.66], [8.98, -7.74, 27.59], [5.54, -7.65, 28.03], [-6.49, -10.33, 28.86], [-2.79, -13.45, 29.38], [3.5, -7.81, 29.4], [3.14, -5.32, 28.99], [-3.25, -10.26, 29.79], [8.78, -7.73, 31.28], [-5.67, -7.88, 6.79], [0.1, -10.21, 8.55], [-6.91, -5.56, 8.55], [10.25, -7.89, 8.23], [0.23, -13.3, 8.35], [3.74, -10.35, 8.33], [-8.6, -7.88, 9.87], [-5.08, -7.89, 10.24], [3.58, -10.1, 11.85], [0.07, -13.55, 11.85], [-7.06, -7.89, 11.77], [-6.99, -5.29, 11.82], [0.02, -10.48, 11.83], [-5.26, -7.88, 13.55], [-8.77, -7.88, 13.55], [0.0, -10.12, 15.31], [-7.01, -5.65, 15.31], [0.0, 0.0, 15.31], [0.0, -13.18, 15.31], [3.51, -10.46, 15.31], [-8.77, -7.88, 17.06], [-5.26, -7.88, 17.06], [3.51, -10.12, 18.81], [0.0, -13.53, 18.81], [-7.01, -7.88, 18.81], [-7.01, -5.3, 18.81], [0.0, -10.46, 18.81], [-5.26, -7.88, 20.57], [-8.77, -7.88, 20.57], [0.0, -10.12, 22.32], [-7.01, -5.65, 22.32], [10.52, -7.88, 22.32], [0.0, -13.18, 22.32], [3.51, -10.46, 22.32], [-8.77, -7.88, 24.07], [-5.26, -7.88, 24.07], [3.52, -10.06, 25.7], [0.1, -13.58, 25.77], [-7.07, -7.96, 25.8], [-6.9, -5.28, 25.63], [-0.05, -10.52, 25.74], [-5.04, -7.91, 27.38], [-8.7, -7.85, 27.54], [0.08, -10.21, 29.34], [-6.7, -5.43, 28.64], [-10.1, -8.14, 29.86], [0.55, -13.36, 29.35], [3.29, -10.3, 29.12], [-5.82, -7.63, 30.83], [3.86, -3.24, 50.79], [4.05, -7.81, 50.83], [2.45, -5.12, 50.62], [-7.72, -9.32, 50.5], [-9.21, -7.88, 50.28], [1.26, -10.93, 50.3], [5.29, -7.37, 48.89], [-5.19, -11.36, 48.79], [0.21, -15.33, 48.65], [0.16, -11.21, 48.62], [3.76, -5.39, 48.83], [-4.09, -9.35, 48.68], [-0.63, -9.33, 48.59], [0.72, -13.27, 48.9], [-7.1, -9.36, 48.67], [6.76, -5.41, 48.74], [1.4, -7.68, 47.13], [9.2, -6.97, 47.35], [-1.34, -11.71, 47.33], [1.39, -3.12, 47.13], [-2.63, -9.3, 46.99], [2.77, -5.42, 46.8], [2.74, -9.35, 46.77], [-2.69, -13.3, 46.98], [3.95, -3.09, 46.51], [-3.92, -11.68, 46.5], [6.63, -7.03, 46.47], [3.96, -7.72, 46.51], [0.02, -11.32, 44.97], [0.02, -15.26, 44.97], [-5.24, -11.32, 44.97], [5.28, -7.37, 44.97], [-1.27, -9.35, 44.97], [1.31, -5.41, 44.97], [4.46, -5.41, 44.97], [6.11, -9.35, 44.97], [-1.75, -13.29, 44.97], [1.8, -9.36, 44.97], [-3.91, -11.68, 43.41], [3.96, -3.07, 43.41], [3.96, -7.74, 43.42], [6.61, -7.02, 43.41], [2.65, -5.41, 43.08], [7.91, -9.35, 43.08], [-2.61, -13.29, 43.08], [2.65, -9.35, 43.08], [9.22, -7.01, 42.74], [1.34, -7.74, 42.74], [1.35, -3.08, 42.74], [-1.3, -11.68, 42.74], [5.28, -7.38, 41.18], [-5.24, -11.32, 41.19], [0.02, -15.26, 41.19], [0.02, -11.32, 41.19], [3.99, -5.41, 41.19], [6.57, -9.35, 41.19], [-0.8, -1.47, 41.18], [0.85, -13.29, 41.19], [3.5, -9.34, 41.19], [7.06, -5.41, 41.19], [-9.17, -7.74, 39.63], [9.22, -7.01, 39.63], [-1.3, -11.68, 39.63], [1.35, -10.96, 39.63], [7.91, -9.35, 39.29], [2.65, -5.41, 39.29], [2.65, -9.35, 39.29], [-2.61, -13.29, 39.3], [3.96, -3.07, 38.96], [-3.92, -11.68, 38.96], [6.61, -7.02, 38.96], [3.96, -7.74, 38.96], [-0.01, -11.34, 37.44], [-0.05, -15.24, 37.42], [-5.21, -11.29, 37.41], [5.32, -7.41, 37.4], [-1.27, -1.48, 37.4], [1.27, -13.33, 37.46], [4.47, -5.41, 37.39], [6.09, -9.35, 37.42], [-1.78, -13.29, 37.35], [1.86, -9.35, 37.36], [-3.88, -11.67, 35.88], [4.01, -3.01, 35.81], [3.98, -7.74, 35.83], [6.62, -7.02, 35.82], [2.8, -5.47, 35.6], [7.96, -9.38, 35.38], [-2.65, -13.25, 35.36], [2.68, -9.33, 35.45], [9.16, -7.0, 35.02], [-9.18, -7.68, 35.12], [1.37, -11.14, 35.35], [-1.3, -11.66, 35.02], [5.46, -7.43, 33.61], [-5.17, -11.34, 33.6], [0.01, -15.32, 33.63], [0.19, -11.02, 33.76], [3.87, -5.5, 33.51], [6.64, -9.45, 33.61], [-0.52, -1.53, 33.87], [0.66, -13.23, 33.52], [3.93, -9.33, 33.66], [6.82, -5.35, 33.6], [-9.25, -7.74, 31.91], [1.11, -11.01, 31.86], [2.45, -5.11, 31.8], [2.8, -9.64, 32.04], [3.87, -3.16, 31.54], [4.01, -7.99, 31.28], [3.86, -11.12, 50.79], [-6.47, -7.81, 50.83], [2.45, -13.0, 50.62], [2.8, -9.32, 50.5], [1.31, -7.88, 50.28], [1.26, -3.05, 50.3], [-5.23, -7.37, 48.89], [5.33, -11.36, 48.79], [0.21, -7.45, 48.65], [0.16, -3.33, 48.62], [-6.76, -5.39, 48.83], [6.43, -9.35, 48.68], [-0.63, -1.45, 48.59], [0.72, -5.39, 48.9], [3.42, -9.36, 48.67], [-3.76, -5.41, 48.74], [-9.11, -7.68, 47.13], [-1.32, -6.97, 47.35], [-1.34, -3.83, 47.33], [1.39, -11.0, 47.13], [7.89, -9.3, 46.99], [2.77, -13.3, 46.8], [-7.78, -9.35, 46.77], [-2.69, -5.42, 46.98], [3.95, -10.97, 46.51], [-3.92, -3.8, 46.5], [-3.89, -7.03, 46.47], [-6.56, -7.72, 46.51], [0.02, -3.44, 44.97], [0.02, -7.38, 44.97], [5.28, -11.32, 44.97], [-5.24, -7.37, 44.97], [-1.27, -1.47, 44.97], [1.31, -13.29, 44.97], [-6.06, -5.41, 44.97], [-4.41, -9.35, 44.97], [-1.75, -5.4, 44.97], [1.8, -1.47, 44.97], [-3.91, -3.8, 43.41], [3.96, -10.95, 43.41], [-6.56, -7.74, 43.42], [-3.91, -7.02, 43.41], [2.65, -13.29, 43.08], [-2.61, -9.35, 43.08], [-2.61, -5.41, 43.08], [-7.87, -9.35, 43.08], [-1.3, -7.01, 42.74], [-9.18, -7.74, 42.74], [1.35, -10.96, 42.74], [-1.3, -3.8, 42.74], [-5.24, -7.38, 41.18], [5.28, -11.32, 41.19], [0.02, -7.38, 41.19], [0.02, -3.43, 41.19], [-6.53, -5.41, 41.19], [-3.95, -9.35, 41.19], [-0.8, -9.35, 41.18], [0.85, -5.4, 41.19], [-7.01, -9.34, 41.19], [-3.46, -5.41, 41.19], [1.34, -7.74, 39.63], [-1.3, -7.01, 39.63], [-1.3, -3.8, 39.63], [1.35, -3.08, 39.63], [-2.61, -9.35, 39.29], [2.65, -13.29, 39.29], [-7.87, -9.35, 39.29], [-2.61, -5.41, 39.3], [3.96, -10.95, 38.96], [-3.92, -3.8, 38.96], [-3.91, -7.02, 38.96], [-6.56, -7.74, 38.96], [-0.01, -3.47, 37.49], [-0.01, -7.35, 37.45], [5.29, -11.31, 37.41], [-5.21, -7.39, 37.45], [-1.26, -9.35, 37.4], [1.32, -5.38, 37.43], [-6.07, -5.41, 37.4], [-4.45, -9.35, 37.47], [-1.75, -5.43, 37.4], [1.78, -1.44, 37.4], [-3.88, -3.84, 35.92], [3.97, -10.95, 35.83], [-6.57, -7.75, 35.92], [-3.88, -7.07, 35.9], [2.67, -13.31, 35.57], [-2.62, -9.39, 35.4], [-2.65, -5.46, 35.44], [-7.82, -9.3, 35.57], [-1.27, -7.04, 35.08], [1.37, -7.49, 35.4], [1.43, -3.21, 35.27], [-1.33, -3.85, 35.16], [-5.17, -7.34, 33.76], [5.34, -11.41, 33.73], [0.19, -7.56, 33.81], [0.13, -3.45, 33.88], [-6.74, -5.57, 33.62], [-4.11, -9.37, 33.73], [-0.95, -9.31, 33.66], [0.67, -5.5, 33.47], [-7.09, -9.14, 33.65], [-3.66, -5.45, 33.69], [1.52, -9.26, 33.67], [1.27, -3.07, 32.21], [2.23, -13.14, 31.85], [-7.92, -9.52, 31.89], [3.81, -11.33, 31.89], [-8.42, -9.19, 29.99]], "largest_force_eV_per_A": 0.05}, "notes_on_the_results": {"warnings": ["Ba₂ZrS₄'s bare levels, and so the dipole, are those of its partly filled plane, and may be far from a real surface's. So may the line-up, where the crystals hardly bond.", "La₂Hf₂O₇'s bare levels, and so the dipole, are those of its partly filled plane, and may be far from a real surface's. So may the line-up, where the crystals hardly bond.", "The joined cell has rearranged, moving an atom of O in La₂Hf₂O₇ by 2.7 Å, and another search could end elsewhere."]}, "run_times": ["structure search with the learned potential PET-MAD and D3 (367 atoms): 1,665 s on 16 vCPUs (AMD EPYC).", "r²SCAN+rVV10 potentials and edges of a bulk crystal in our DFT code, 2 runs (7 to 22 atoms): 7 to 9 s each on 16 vCPUs (AMD EPYC).", "HSE06 band edges of a bulk crystal in our DFT code (7 atoms): 10 s on 16 vCPUs (AMD EPYC).", "HSE06 band edges of a bulk crystal in our DFT code (22 atoms): 20 s on 60 vCPUs (AMD EPYC).", "r²SCAN+rVV10 relaxation of a slab in our DFT code (367 atoms): 1,854 s on 60 vCPUs (AMD EPYC).", "r²SCAN+rVV10 single point of a slab in our DFT code (367 atoms): 664 s on 60 vCPUs (Intel Xeon).", "r²SCAN+rVV10 relaxation of a slab in our DFT code, 2 runs (147 to 220 atoms): 236 to 409 s each on 16 vCPUs (AMD EPYC, Intel Xeon).", "r²SCAN+rVV10 single point of a slab in our DFT code, 2 runs (147 to 220 atoms): 95 to 214 s each on 16 vCPUs (AMD EPYC)."]}